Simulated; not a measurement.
{"material": "I4/mcm Nb₅Si₃(110) on Ima2 Ca₂Al₂O₅(010)", "family": "metals on semiconductors and insulators", "design": {"substrate": "Ca2Al2O5", "film": "Nb5Si3", "fit": 1}, "method": "One abrupt interface between two stoichiometric slabs in vacuum, at 0 K, with the film strained to the substrate. Indices are on the axes of each space group's standard setting. Each crystal was relaxed beforehand in r²SCAN+rVV10 in VASP. The learned potential PET-MAD ranked its faces and endings, and with D3 chose the arrangement, and but for magnetic metals and some other magnets set the film's thinning and inner displacements and each slab's far face, which DFT holds as they are. r²SCAN+rVV10 in our DFT code (PAW, 480 eV, dipole correction) relaxed up to 6 Å on each side of the interface, and the same atoms of each slab alone, for up to three pairs of endings. The values are those of the pair with the highest work of separation less the cost of its two cuts, which is the potential's less what the bare slabs gain in DFT. Band edges are those of the unstrained bulk crystals in HSE06, plus any spin–orbit shift from r²SCAN in VASP, lined up by the atoms' potentials in each slab's middle, and followed to the interface along any field there.", "check_against_measurements": {"summary": "The barriers were compared with published measurements on 249 pairs, whatever face was measured and with a pair's two barriers related by its measured gap, and were 0.45 eV off for electrons and 0.53 for holes (root mean square), with the largest misses on wide gaps. Their differences between two substrates under one metal beat predicting none, though for electrons only narrowly without the gaps of over 5 eV, but those between two metals on one substrate didn't: they were 0.44 eV off against 0.38, though 70% of those measured at 0.2 eV or more had the right sign. The works were compared with those of 62 pairs, mostly from liquid drops on ceramics or glass and then raised by 28% (the median by which the solid metals' calculated surface energies exceed their liquids' measured surface tensions), and were 0.76 J/m² too high on average, most of all on nitrides, SiC and diamond, and their differences were worse than predicting none (1.04 against 0.54 J/m²). The dipole is unchecked. Where two metals' barriers were calculated to differ by 0.65 eV or more, the measured difference was typically a third of that, so a ranking of metals is the calculation's, and may not hold in real contacts. The 25 electron barriers that were calculated at 0.6 eV or less, with 1.5 eV or more for holes, were 0.5 eV too low on average. About a fifth of the library was added after this comparison: most of its magnets, ordered alloys and semimetals, every crystal of over 24 atoms, and those with Pr, Nd or a noble gas. Eleven electron barriers with those metals, seven of them Cr's, were then 0.77 eV off, or 0.43 without Cr on BN, which was 2.2 eV too low. Three more were stopped unfinished.", "properties": {"electron barrier": {"bar": "missed, with an error in a change of substrate of 0.63 eV, against a bar of 0.40 and 1.31 for predicting no change", "least_change_taken_as_resolved": "0.65 eV"}, "hole barrier": {"bar": "missed, with an error in a change of substrate of 0.80 eV, against a bar of 0.40 and 1.71 for predicting no change", "least_change_taken_as_resolved": "0.8 eV"}}, "failed": {"a barrier's change between two metals on one substrate": "an error of 0.44 eV, against a bar of 0.40 and 0.38 for predicting no change", "work of separation": "an error in a change of 1.04 J/m², against a bar of 0.45 and 0.54 for predicting no change"}}, "known_limit": "Against measurements of liquid metals on crystals with a gap, this method's works of separation did worse than predicting no change. They are those of ideal, clean faces, and can be many times the measured ones, above all on diamond, SiC and nitrides. Our DFT code often warns that a k-mesh, which is shifted off Γ, lacks the crystal's symmetry. For 107 bulk crystals with that warning, the HSE06 gaps were within 0.1 eV of VASP's. Its effect on the slabs is untested.", "warnings": ["Nothing tests how far the two crystals would react in time, or whether this interface could be grown. Other faces, endings or oxygen contents can give very different values."], "caution": "Some of these results are doubtful; see the notes after them.", "substrate": {"formula": "Ca2Al2O5", "space_group": "Ima2", "lattice_lengths_A": [14.377, 5.391, 5.214], "face": "(010)", "cells_in_the_ending": 1, "outer_planes_before_relaxing": "O₂, O at 0.6 Å, Ca₂AlO₂ at 1.1 Å, Ca₂Al₂O₂ at 1.5 Å (the cut goes through a plane of O₄, and leaves it partly filled, with O₂)", "on_the_relaxed_bare_face": "each element's outermost atom lies at a depth of 0.0 Å for O, 0.7 Å for Al and 0.8 Å for Ca", "hse06_gap_eV": 5.29, "r2scan_rvv10_gap_without_spin_orbit_coupling_eV": 4.25, "spin_orbit_coupling_included": false, "bare_ionisation_energy_eV": 7.15, "bare_electron_affinity_eV": 1.86}, "film": {"formula": "Nb5Si3", "space_group": "I4/mcm", "lattice_lengths_A": [10.031, 10.031, 5.051], "face": "(110)", "cells_in_the_ending": 1, "outer_planes_before_relaxing": "Nb₂, Nb₂Si at 1.0 Å, Si₂ at 2.1 Å", "on_the_relaxed_bare_face": "each element's outermost atom lies at a depth of 0.0 Å for Nb and 0.5 Å for Si", "note": "The lattice lengths are the unstrained crystal's, and the bare levels the strained film's.", "bare_work_function_eV": 4.04}, "fit": "2 cells of Nb₅Si₃(110) on 1 of Ca₂Al₂O₅(010), with [001] along [001], in 75.0 Å² and 190 atoms; the film is strained by +3.2% and +1.4% in the plane and −1.1% along its normal", "values": {"electron_barrier_eV": 1.4, "hole_barrier_eV": 3.89, "work_of_separation_J_per_m2": 2.18, "shortest_distance_across_A": 1.99, "interface_dipole_eV": 0.77}, "standard_errors": {}, "definitions": {"electron_barrier_eV": "The substrate's conduction edge less the Fermi level.", "hole_barrier_eV": "The Fermi level less the substrate's valence edge.", "work_of_separation_J_per_m2": "The energy to part the interface into two relaxed slabs, with the film still strained.", "shortest_distance_across_A": "The shortest distance between an atom of the substrate and one of the film.", "interface_dipole_eV": "How far joining raises the film's levels against the substrate's, from where a common vacuum level puts them."}, "search": ["the learned potential PET-MAD, with D3's dispersion, relaxed 30 placings of 3 pairs of endings, and has a work of separation of 2.26 J/m² for this one", "Ca₂Al₂O₅ ends, before relaxing and in one cell of its face, in O₂, O at 0.6 Å, Ca₂AlO₂ at 1.1 Å, Ca₂Al₂O₂ at 1.5 Å (the cut goes through a plane of O₄, and leaves it partly filled, with O₂)", "Nb₅Si₃ ends, before relaxing and in one cell of its face, in Nb₂, Nb₂Si at 1.0 Å, Si₂ at 2.1 Å"], "other_endings": ["in the same DFT with Nb₅Si₃ ending in Si₂, Nb₂Si at 1.1 Å, Nb₂ at 2.1 Å, which ranks 0.44 J/m² behind: electron barrier 1.76 eV, hole barrier 3.53 eV, dipole +1.26 eV and work of separation 1.82 J/m², with a bare work function of 4.88 eV for Nb₅Si₃ and Si–O nearest across (its joined cell's furthest atom, of O, moved 0.78 Å)", "in the same DFT with Nb₅Si₃ ending in Nb₂Si₂, Nb₂ at 1.5 Å, Nb₂Si at 2.5 Å, which ranks 0.45 J/m² behind: electron barrier 2.18 eV, hole barrier 3.11 eV, dipole +0.32 eV and work of separation 1.72 J/m², with a bare work function of 4.37 eV for Nb₅Si₃ and Nb–O nearest across (its joined cell's furthest atom, of Si, moved 0.26 Å)"], "bonding": "shortest distance across 1.99 Å (Nb–O, the film's atom first); contacts within 1.17 times their covalent radii and 0.7 Å of both atoms' shortest: Nb–O 6.7 per nm² at 1.99–2.25 Å, Nb–Al 2.7 per nm² at 2.88–2.93 Å, Nb–Ca 1.3 per nm² at 3.59 Å", "structure": {"cell_A": [[5.214, 0.0, 0.0], [0.0, 14.377, 0.0], [0.0, 0.0, 46.08]], "symbols": "O O O Al O O Ca Ca Al Al Ca Ca O O Al O O O O O O Al O O Ca Ca Al Al Ca Ca O O Al O O O O O O Al O O Ca Ca Al Al Ca Ca O O Al O O O O O O Al O O Ca Ca Al Al Ca Ca O O Al O O O O O O Al O O Ca Ca Al Al Ca Ca O O Al O O O O O O Al O O Ca Ca Al Al Ca Ca O O Al O O O O O O Al O O Ca Ca Al Al Ca Ca O O Al O O O Nb Nb Si Si Nb Nb Si Nb Nb Si Si Nb Nb Si Nb Nb Nb Nb Si Si Nb Nb Si Nb Nb Si Si Nb Nb Si Nb Nb Nb Nb Si Si Nb Nb Si Nb Nb Si Si Nb Nb Si Nb Nb Nb Nb Si Si Nb Nb Si Nb Nb Si Si Nb Nb Si Nb Nb", "substrate_atoms": 126, "positions_from_the_learned_potential_A": [[1.18, 7.24, 6.93], [1.18, 14.33, 6.93], [0.65, 10.78, 7.27], [2.28, 10.78, 7.7], [2.86, 2.01, 7.67], [2.86, 5.18, 7.67], [5.21, 1.57, 7.8], [5.21, 5.62, 7.79], [2.47, 0.21, 8.09], [2.47, 6.98, 8.09], [5.21, 12.74, 8.01], [5.21, 8.82, 8.01], [2.88, 12.31, 8.2], [2.88, 9.24, 8.2], [2.48, 3.6, 8.33], [0.7, 3.6, 8.68], [1.39, 6.95, 9.5], [1.39, 0.23, 9.5], [3.99, 0.14, 9.19], [3.99, 7.04, 9.2], [3.28, 3.6, 9.92], [5.03, 3.6, 10.25], [0.16, 9.21, 10.36], [0.16, 12.36, 10.36], [2.64, 8.73, 10.51], [2.64, 12.84, 10.51], [0.06, 7.2, 10.69], [0.06, 14.37, 10.69], [2.65, 5.6, 10.85], [2.65, 1.59, 10.85], [0.1, 5.14, 11.0], [0.1, 2.05, 11.0], [5.03, 10.78, 11.06], [3.26, 10.78, 11.4], [3.93, 14.23, 11.97], [3.93, 7.34, 11.97], [1.33, 7.34, 12.09], [1.33, 14.23, 12.09], [0.65, 10.78, 12.64], [2.4, 10.78, 12.98], [2.73, 2.03, 13.08], [2.73, 5.16, 13.08], [0.02, 1.54, 13.25], [0.02, 5.64, 13.25], [2.66, 14.38, 13.38], [2.66, 7.19, 13.38], [0.02, 12.83, 13.51], [0.02, 8.73, 13.51], [2.73, 12.35, 13.67], [2.73, 9.22, 13.67], [2.4, 3.59, 13.78], [0.65, 3.59, 14.11], [1.35, 7.04, 14.71], [1.35, 0.15, 14.71], [3.95, 0.15, 14.74], [3.95, 7.04, 14.74], [3.25, 3.59, 15.34], [5.01, 3.59, 15.67], [0.13, 9.22, 15.78], [0.13, 12.35, 15.78], [2.62, 8.73, 15.94], [2.62, 12.83, 15.94], [0.05, 7.19, 16.07], [0.05, 14.38, 16.07], [2.62, 5.64, 16.2], [2.62, 1.54, 16.2], [0.13, 5.16, 16.37], [0.13, 2.03, 16.37], [5.01, 10.78, 16.47], [3.25, 10.78, 16.81], [3.95, 14.23, 17.41], [3.95, 7.33, 17.41], [1.35, 7.33, 17.43], [1.35, 14.23, 17.43], [0.65, 10.78, 18.04], [2.4, 10.78, 18.37], [2.73, 2.03, 18.47], [2.73, 5.16, 18.47], [0.02, 1.54, 18.64], [0.02, 5.64, 18.64], [2.66, 14.38, 18.77], [2.66, 7.19, 18.77], [0.02, 12.83, 18.9], [0.02, 8.73, 18.9], [2.73, 12.35, 19.06], [2.73, 9.22, 19.06], [2.4, 3.59, 19.17], [0.65, 3.59, 19.5], [1.36, 7.03, 20.11], [1.33, 0.17, 20.08], [3.93, 0.15, 20.2], [3.95, 7.03, 20.15], [3.26, 3.6, 20.74], [5.02, 3.59, 21.07], [0.13, 9.18, 21.13], [0.13, 12.34, 21.25], [2.64, 8.73, 21.31], [2.63, 12.81, 21.29], [0.06, 7.2, 21.46], [0.07, 0.1, 21.48], [2.64, 5.65, 21.6], [2.62, 1.6, 21.55], [0.15, 5.15, 21.76], [0.1, 2.03, 21.81], [5.05, 10.72, 21.87], [3.29, 10.79, 22.2], [3.98, 14.29, 23.0], [3.99, 7.28, 22.82], [1.35, 7.3, 22.78], [1.42, 14.24, 22.69], [0.74, 10.66, 23.41], [2.48, 10.6, 23.78], [2.75, 2.08, 24.02], [2.89, 5.3, 24.2], [5.17, 1.73, 24.32], [0.04, 5.7, 23.99], [2.54, 0.26, 24.04], [2.6, 7.27, 24.05], [5.21, 12.7, 24.06], [5.19, 8.85, 24.73], [3.07, 11.94, 24.72], [2.88, 9.04, 24.32], [2.51, 3.67, 24.99], [0.69, 3.76, 24.82], [1.4, 7.11, 25.5], [1.26, 14.28, 25.18], [1.8, 8.92, 39.11], [4.42, 8.91, 39.11], [0.5, 6.61, 39.15], [0.5, 11.22, 39.15], [3.11, 6.39, 37.9], [3.11, 11.45, 37.91], [3.11, 8.92, 36.9], [0.5, 10.36, 36.68], [0.5, 7.47, 36.68], [4.41, 12.51, 35.79], [1.81, 12.51, 35.79], [3.11, 7.42, 34.76], [3.11, 10.42, 34.75], [0.5, 8.92, 34.55], [0.5, 11.48, 33.68], [0.5, 6.35, 33.68], [4.41, 8.92, 32.25], [1.81, 8.92, 32.25], [3.11, 6.57, 32.25], [3.11, 11.26, 32.25], [0.47, 6.36, 30.82], [0.56, 11.43, 30.87], [0.48, 8.87, 29.89], [3.16, 10.37, 29.73], [3.07, 7.46, 29.68], [1.9, 12.5, 28.85], [4.46, 12.49, 28.89], [0.49, 7.36, 27.59], [0.6, 10.47, 27.79], [3.34, 8.98, 27.43], [3.26, 11.69, 26.73], [2.98, 6.19, 26.69], [4.41, 1.73, 39.11], [1.81, 1.73, 39.11], [3.11, 13.8, 39.15], [3.11, 4.03, 39.15], [0.5, 13.57, 37.9], [0.5, 4.26, 37.91], [0.5, 1.73, 36.9], [3.11, 3.17, 36.68], [3.11, 0.28, 36.68], [1.81, 5.32, 35.79], [4.41, 5.32, 35.79], [0.51, 0.23, 34.76], [0.5, 3.23, 34.75], [3.11, 1.73, 34.55], [3.11, 4.29, 33.68], [3.11, 13.54, 33.68], [1.8, 1.73, 32.25], [4.42, 1.73, 32.25], [0.5, 13.76, 32.25], [0.5, 4.07, 32.25], [3.15, 13.58, 30.89], [3.06, 4.29, 30.84], [3.11, 1.74, 29.99], [0.44, 3.21, 29.75], [0.56, 0.25, 29.75], [4.35, 5.34, 28.78], [1.74, 5.32, 28.76], [3.22, 0.22, 27.88], [3.05, 3.21, 27.8], [0.46, 1.74, 27.55], [0.35, 4.21, 26.79], [0.57, 13.55, 26.92]], "relaxed_positions_A": [[1.18, 7.24, 6.93], [1.18, 14.33, 6.93], [0.65, 10.78, 7.27], [2.28, 10.78, 7.7], [2.86, 2.01, 7.67], [2.86, 5.18, 7.67], [5.21, 1.57, 7.8], [5.21, 5.62, 7.79], [2.47, 0.21, 8.09], [2.47, 6.98, 8.09], [5.21, 12.74, 8.01], [5.21, 8.82, 8.01], [2.88, 12.31, 8.2], [2.88, 9.24, 8.2], [2.48, 3.6, 8.33], [0.7, 3.6, 8.68], [1.39, 6.95, 9.5], [1.39, 0.23, 9.5], [3.99, 0.14, 9.19], [3.99, 7.04, 9.2], [3.28, 3.6, 9.92], [5.03, 3.6, 10.25], [0.16, 9.21, 10.36], [0.16, 12.36, 10.36], [2.64, 8.73, 10.51], [2.64, 12.84, 10.51], [0.06, 7.2, 10.69], [0.06, 14.37, 10.69], [2.65, 5.6, 10.85], [2.65, 1.59, 10.85], [0.1, 5.14, 11.0], [0.1, 2.05, 11.0], [5.03, 10.78, 11.06], [3.26, 10.78, 11.4], [3.93, 14.23, 11.97], [3.93, 7.34, 11.97], [1.33, 7.34, 12.09], [1.33, 14.23, 12.09], [0.65, 10.78, 12.64], [2.4, 10.78, 12.98], [2.73, 2.03, 13.08], [2.73, 5.16, 13.08], [0.02, 1.54, 13.25], [0.02, 5.64, 13.25], [2.66, 14.38, 13.38], [2.66, 7.19, 13.38], [0.02, 12.83, 13.51], [0.02, 8.73, 13.51], [2.73, 12.35, 13.67], [2.73, 9.22, 13.67], [2.4, 3.59, 13.78], [0.65, 3.59, 14.11], [1.35, 7.04, 14.71], [1.35, 0.15, 14.71], [3.95, 0.15, 14.74], [3.95, 7.04, 14.74], [3.25, 3.59, 15.34], [5.01, 3.59, 15.67], [0.13, 9.22, 15.78], [0.13, 12.35, 15.78], [2.62, 8.73, 15.94], [2.62, 12.83, 15.94], [0.05, 7.19, 16.07], [0.05, 14.38, 16.07], [2.62, 5.64, 16.2], [2.62, 1.54, 16.2], [0.13, 5.16, 16.37], [0.13, 2.03, 16.37], [5.01, 10.78, 16.47], [3.25, 10.78, 16.81], [3.95, 14.23, 17.41], [3.95, 7.33, 17.41], [1.35, 7.33, 17.43], [1.35, 14.23, 17.43], [0.65, 10.78, 18.04], [2.4, 10.78, 18.37], [2.73, 2.03, 18.47], [2.73, 5.16, 18.47], [0.02, 1.54, 18.64], [0.02, 5.64, 18.64], [2.66, 14.38, 18.77], [2.66, 7.19, 18.77], [0.02, 12.83, 18.9], [0.02, 8.73, 18.9], [2.73, 12.35, 19.06], [2.73, 9.22, 19.06], [2.4, 3.59, 19.17], [0.65, 3.59, 19.5], [1.36, 7.03, 20.1], [1.32, 0.18, 20.06], [3.93, 0.16, 20.18], [3.95, 7.03, 20.13], [3.26, 3.6, 20.73], [5.02, 3.59, 21.07], [0.12, 9.18, 21.11], [0.11, 12.34, 21.21], [2.64, 8.72, 21.34], [2.63, 12.81, 21.3], [0.06, 7.2, 21.45], [0.06, 0.1, 21.47], [2.64, 5.63, 21.65], [2.61, 1.6, 21.58], [0.16, 5.14, 21.75], [0.1, 2.03, 21.81], [5.03, 10.72, 21.84], [3.28, 10.79, 22.18], [3.97, 14.29, 22.96], [3.98, 7.29, 22.79], [1.35, 7.3, 22.79], [1.42, 14.23, 22.66], [0.72, 10.67, 23.38], [2.46, 10.61, 23.76], [2.73, 2.07, 24.01], [2.88, 5.23, 24.08], [5.15, 1.73, 24.31], [0.03, 5.7, 23.98], [2.52, 0.22, 24.04], [2.62, 7.27, 24.07], [5.16, 12.7, 24.04], [5.21, 8.84, 24.7], [3.04, 11.97, 24.67], [2.85, 9.05, 24.29], [2.51, 3.66, 24.96], [0.69, 3.76, 24.84], [1.41, 7.06, 25.52], [1.16, 14.26, 25.11], [1.82, 8.95, 39.15], [4.43, 8.95, 39.15], [0.52, 6.64, 39.19], [0.52, 11.25, 39.19], [3.13, 6.42, 37.95], [3.13, 11.48, 37.95], [3.12, 8.95, 36.94], [0.52, 10.39, 36.72], [0.52, 7.5, 36.72], [4.43, 12.54, 35.83], [1.82, 12.54, 35.83], [3.13, 7.45, 34.8], [3.12, 10.45, 34.8], [0.52, 8.95, 34.59], [0.52, 11.51, 33.72], [0.52, 6.38, 33.72], [4.42, 8.95, 32.29], [1.83, 8.95, 32.29], [3.13, 6.6, 32.29], [3.12, 11.29, 32.29], [0.49, 6.38, 30.84], [0.56, 11.46, 30.9], [0.5, 8.89, 29.9], [3.16, 10.41, 29.77], [3.08, 7.49, 29.69], [1.91, 12.54, 28.89], [4.48, 12.52, 28.89], [0.49, 7.35, 27.55], [0.62, 10.51, 27.81], [3.32, 9.07, 27.47], [3.2, 11.8, 26.71], [3.02, 6.17, 26.7], [4.42, 1.76, 39.15], [1.83, 1.76, 39.15], [3.13, 13.83, 39.19], [3.12, 4.06, 39.19], [0.52, 13.6, 37.95], [0.52, 4.29, 37.95], [0.51, 1.76, 36.94], [3.12, 3.2, 36.72], [3.13, 0.31, 36.72], [1.82, 5.35, 35.83], [4.43, 5.35, 35.83], [0.52, 0.26, 34.8], [0.52, 3.26, 34.8], [3.13, 1.76, 34.59], [3.13, 4.32, 33.72], [3.13, 13.57, 33.72], [1.82, 1.76, 32.29], [4.43, 1.76, 32.29], [0.52, 13.79, 32.29], [0.52, 4.1, 32.29], [3.16, 13.6, 30.92], [3.08, 4.33, 30.85], [3.12, 1.78, 30.0], [0.49, 3.25, 29.8], [0.56, 0.28, 29.8], [4.36, 5.36, 28.82], [1.78, 5.35, 28.78], [3.27, 0.25, 27.92], [3.1, 3.23, 27.81], [0.49, 1.77, 27.62], [0.38, 4.25, 26.8], [0.64, 13.57, 26.9]], "largest_force_eV_per_A": 0.019}, "notes_on_the_results": {"warnings": ["Ca₂Al₂O₅'s bare levels, and so the dipole, are those of its partly filled plane, and may be far from a real surface's. So may the line-up, where the crystals hardly bond."]}, "run_times": ["structure search with the learned potential PET-MAD and D3 (190 atoms): 661 s on 16 vCPUs (AMD EPYC).", "r²SCAN+rVV10 potentials and edges of a bulk crystal in our DFT code (18 atoms): 8 s on 16 vCPUs (AMD EPYC).", "HSE06 band edges of a bulk crystal in our DFT code (18 atoms): 14 s on 16 vCPUs (AMD EPYC).", "r²SCAN+rVV10 relaxation of a slab in our DFT code, 7 runs (64 to 190 atoms): 105 to 1,312 s each on 16 vCPUs (AMD EPYC).", "r²SCAN+rVV10 single point of a slab in our DFT code, 7 runs (64 to 190 atoms): 35 to 455 s each on 16 vCPUs (AMD EPYC, Intel Xeon)."]}